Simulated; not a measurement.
{"formula": "Ba7Pt(BO3)6", "space_group": "R-3", "property": "orbital make-up of the electronic states", "method": {"name": "r²SCAN, with Löwdin's projections of the states", "program": "our DFT code", "known_error": "In our tests on 61 crystals, our DFT code and VASP agreed within 0.05 eV on a centre and 1 point on a share nine times in ten, but another choice of orbitals often changes a share by 10 to 60% of itself, and typically moves a centre by 0.1 eV, or by 0.3 for an early metal's d and 0.7 for a metal's p."}, "notes": ["Our DFT code projects the states on free atoms' orbitals, made orthogonal by Löwdin's method, and our own script averages over energy, so counts and shares are approximate.", "A shell's centre is the mean energy of the middle 80% of its filled states, over all its element's atoms, and its marks are the means around their 10% and 90% points. Its count includes its share of the bonds, so a formally empty shell has one too.", "What a shell has below the lowest energy that is counted, as in the 2s bands of N, O and F, is left out, so its count can be short.", "Energies are from the valence-band top, and states are counted down to −12 eV, or −17 for Ba 5p. A shell may have gaps between its marks, so its centre is a mean and needn't be a level. Weight in a distant band can pull a mark far out, and the centre too.", "The shares of the highest filled and the lowest empty state are means over any states that are degenerate with them. Those within 0.3 eV can differ, since a flatter band nearby can outweigh that state.", "The rest of the states lies in shells that aren't named, such as most elements' outer s, or in no orbital, as between the atoms. Most metals' empty p shells aren't projected on, so their neighbours' counts and shares take in part of that weight.", "The empty d shell of Ba is projected on for the shares, and not for the counts.", "The d shell of Ba is wide enough to take in part of the neighbours' states, so its weight in the filled states can be too high.", "These states are calculated without spin–orbit coupling, which would split Ba 5p and Pt 5d.", "The remaining notes are on the crystal's structure and ground state.", "In our tests on compounds of Rh, Ir, Pd, Pt or Au with oxygen or a halogen, the gap in r²SCAN was typically 30 to 50% narrower than HSE06's, which may itself be too wide.", "With spin–orbit coupling a gap in r²SCAN is usually too narrow, so it needn't be nearer the real one than the gap without."], "values": {"filled_shells": {"Ba 5p": {"electrons_per_atom": 5.9, "centre_eV": -10.45, "lower_mark_eV": -10.7, "upper_mark_eV": -9.1}, "Pt 5d": {"electrons_per_atom": 7.7, "centre_eV": -3.07, "lower_mark_eV": -6.9, "upper_mark_eV": -0.1}, "B 2p": {"electrons_per_atom": 1.1, "centre_eV": -3.9, "lower_mark_eV": -6.5, "upper_mark_eV": -2.5}, "O 2p": {"electrons_per_atom": 5.1, "centre_eV": -2.39, "lower_mark_eV": -5.6, "upper_mark_eV": -0.4}}, "shares_within_0.3_eV_of_the_valence_band_top_percent": {"O 2p": 81, "Pt 5d": 12, "Ba 5d": 3, "the rest": 3}, "shares_within_0.3_eV_of_the_conduction_band_bottom_percent": {"Pt 5d": 46, "O 2p": 40, "B 2p": 2, "Ba 5d": 2, "the rest": 9}, "shares_of_the_highest_filled_state_percent": {"O 2p": 70, "Pt 5d": 24, "Ba 5d": 3, "the rest": 3}, "shares_of_the_lowest_empty_state_percent": {"Pt 5d": 46, "O 2p": 40, "B 2p": 3, "Ba 5d": 2, "the rest": 9}}, "structure": {"cell": {"a": 13.09, "c": 9.503}, "sites": [["Ba", "3a", 0, 0, 0], ["Ba", "18f", 0.0347, 0.4668, 0.2995], ["Pt", "3b", 0, 0, 0.5], ["B", "18f", 0.0561, 0.1879, 0.2555], ["O", "18f", 0.0092, 0.2536, 0.2048], ["O", "18f", 0.0261, 0.1481, 0.3964], ["O", "18f", 0.0346, 0.8668, 0.1809]], "relaxed_in": "r²SCAN", "starting_structure": "a guess, made by putting other elements into another crystal's structure, and relaxing or resizing it with learned potentials"}, "ground_state": {"method": "r²SCAN", "program": "our DFT code", "energy_above_hull_meV_per_atom": 0, "magnetic_order": "none"}, "notes_on_the_results": {"notes": ["The highest energy at which Ba 5p holds most of the states is −9.96 eV, and the next band begins 2.55 eV above that."]}, "run_times": {"this_property": ["Our DFT code, r²SCAN single point with density of states, 2 runs (32 atoms, 4×4×4 k-mesh, 8×8×8 k-mesh for the density of states): 61 to 63 s each on 16 vCPUs (AMD EPYC).", "Of these, the runs added for the analysis of the shells (methods run: r²SCAN) used 17 vCPU-minutes.", "Of these, the runs added for the analysis of the band edges (methods run: r²SCAN) used 16 vCPU-minutes.", "A calculation may also rest on runs that weren't added for it."]}}